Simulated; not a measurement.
{"material": "Fm-3m Ba₂MgWO₆(100) on P4/nmm SrTiN₂(001)", "family": "junctions of semiconductors and insulators", "design": {"substrate": "SrTiN2", "film": "Ba2MgWO6", "fit": 1}, "method": "One abrupt interface between two stoichiometric slabs in vacuum, at 0 K, with the film strained to the substrate. Indices are on the axes of each space group's standard setting. Each crystal was relaxed beforehand in r²SCAN+rVV10 in VASP. The learned potential PET-MAD ranked its faces and endings, and with D3 chose the arrangement, and but for magnetic metals and some other magnets set the film's thinning and inner displacements and each slab's far face, which DFT holds as they are. r²SCAN+rVV10 in our DFT code (PAW, 480 eV, dipole correction) relaxed up to 6 Å on each side of the interface, and the same atoms of each slab alone, for up to three pairs of endings. The values are those of the pair with the highest work of separation less the cost of its two cuts, which is the potential's less what the bare slabs gain in DFT. Band edges are those of the unstrained bulk crystals in HSE06, plus any spin–orbit shift from r²SCAN in VASP, lined up by the atoms' potentials in each slab's middle, and followed to the interface along any field there.", "check_against_measurements": {"summary": "The valence offsets were compared with published measurements on 103 pairs, whatever face was measured, and the conduction offsets on 40, many of them derived from measured gaps. They were 0.91 and 0.93 eV off (root mean square). Half of the valence offsets were within 0.38 eV, but 19 missed by over 1 eV, and the worst by 3.9 eV. Sorted afterwards, those with a face that is said to be made neutral by a partly filled plane, or with a warning of a field, did no better than predicting no change, and those with a gap of over 6 eV were about 1.2 eV off. The work and the dipole are unchecked. About a fifth of the library was added after this comparison: most of its magnets, ordered alloys and semimetals, every crystal of over 24 atoms, and those with Pr, Nd or a noble gas.", "properties": {"valence offset": {"bar": "missed, with a mean error in a change of 0.92 eV, against a bar of 0.35 and 1.76 for predicting no change", "least_change_taken_as_resolved": "0.95 eV"}, "conduction offset": {"bar": "missed, with a mean error in a change of 0.70 eV, against a bar of 0.35 and 1.42 for predicting no change", "least_change_taken_as_resolved": "0.95 eV"}}}, "known_limit": "Our DFT code often warns that a k-mesh, which is shifted off Γ, lacks the crystal's symmetry. For 107 bulk crystals with that warning, the HSE06 gaps were within 0.1 eV of VASP's. Its effect on the slabs is untested.", "warnings": ["Nothing tests how far the two crystals would react in time, or whether this interface could be grown. Other faces, endings or oxygen contents can give very different values."], "substrate": {"formula": "SrTiN2", "space_group": "P4/nmm", "lattice_lengths_A": [3.877, 3.877, 7.692], "face": "(001)", "cells_in_the_ending": 1, "outer_planes_before_relaxing": "SrN, Ti at 1.9 Å, N₂ at 2.6 Å", "on_the_relaxed_bare_face": "each element's outermost atom lies at a depth of 0.0 Å for Sr, 0.1 Å for N and 1.9 Å for Ti", "hse06_gap_eV": 1.92, "r2scan_rvv10_gap_without_spin_orbit_coupling_eV": 1.15, "spin_orbit_coupling_included": true, "bare_ionisation_energy_eV": 3.2, "bare_electron_affinity_eV": 1.29}, "film": {"formula": "Ba2MgWO6", "space_group": "Fm-3m", "lattice_lengths_A": [8.076, 8.076, 8.076], "face": "(100)", "cells_in_the_ending": 1, "outer_planes_before_relaxing": "MgWO₄, Ba₂O₂ at 2.0 Å", "on_the_relaxed_bare_face": "each element's outermost atom lies at a depth of 0.0 Å for Mg, 0.0 Å for O, 0.2 Å for W and 2.1 Å for Ba", "note": "The lattice lengths are the unstrained crystal's, and the bare levels the strained film's.", "hse06_gap_eV": 4.29, "r2scan_rvv10_gap_without_spin_orbit_coupling_eV": 3.31, "spin_orbit_coupling_included": true, "bare_ionisation_energy_eV": 7.25, "bare_electron_affinity_eV": 2.97}, "fit": "1 cell of Ba₂MgWO₆(100) on 2 of SrTiN₂(001), with [01-1] along [110], in 30.1 Å² and 98 atoms; the film is strained by −4.0% and −4.0% in the plane and +3.9% along its normal", "values": {"valence_offset_eV": -1.74, "conduction_offset_eV": 0.64, "work_of_separation_J_per_m2": 3.0, "shortest_distance_across_A": 2.02, "interface_dipole_eV": 2.31, "alignment": "straddling (type I), with the lower conduction edge in SrTiN₂ and the higher valence edge in SrTiN₂"}, "standard_errors": {}, "definitions": {"valence_offset_eV": "The film's valence edge less the substrate's.", "conduction_offset_eV": "The film's conduction edge less the substrate's.", "work_of_separation_J_per_m2": "The energy to part the interface into two relaxed slabs, with the film still strained.", "shortest_distance_across_A": "The shortest distance between an atom of the substrate and one of the film.", "interface_dipole_eV": "How far joining raises the film's levels against the substrate's, from where a common vacuum level puts them."}, "search": ["the learned potential PET-MAD, with D3's dispersion, relaxed 30 placings of 3 pairs of endings, and has a work of separation of 2.99 J/m² for this one", "SrTiN₂ ends, before relaxing and in one cell of its face, in SrN, Ti at 1.9 Å, N₂ at 2.6 Å", "Ba₂MgWO₆ ends, before relaxing and in one cell of its face, in MgWO₄, Ba₂O₂ at 2.0 Å"], "other_endings": ["in the same DFT with Ba₂MgWO₆ ending in Ba₂O₂, MgWO₄ at 2.1 Å, which ranks 1.55 J/m² behind: valence offset −2.13 eV, conduction offset +0.24 eV, dipole −0.53 eV and work of separation 1.45 J/m², with a bare ionisation energy of 4.80 eV for Ba₂MgWO₆ and O–Sr nearest across (its joined cell's furthest atom, of Mg, moved 0.17 Å; less sure, for a field in a slab)"], "bonding": "shortest distance across 2.02 Å (W–N, the film's atom first); contacts within 1.17 times their covalent radii and 0.7 Å of both atoms' shortest: W–N 3.3 per nm² at 2.02 Å, Mg–N 3.3 per nm² at 2.17 Å, O–Sr 26.6 per nm² at 2.66–2.67 Å", "structure": {"cell_A": [[3.877, 3.877, 0.0], [-3.877, 3.877, 0.0], [0.0, 0.0, 56.0]], "symbols": "Sr N Ti N N Ti N Sr Sr N Ti N N Ti N Sr Sr N Ti N N Ti N Sr Sr N Ti N N Ti N Sr Sr N Ti N N Ti N Sr Sr N Ti N N Ti N Sr O Ba Ba O Mg W O O O O O Ba Ba O Mg W O O O O O Ba Ba O Mg W O O O O O Ba Ba O Mg W O O O O O Ba Ba O Mg W O O O O", "substrate_atoms": 48, "positions_from_the_learned_potential_A": [[0.01, 1.94, 7.17], [-1.93, 3.88, 7.33], [-1.94, 3.88, 9.14], [3.87, 3.88, 9.8], [1.93, 1.94, 9.81], [-0.0, 1.94, 10.46], [0.0, 1.94, 12.29], [-1.94, 3.88, 12.4], [0.0, 1.94, 14.89], [-1.94, 3.88, 14.99], [-1.94, 3.88, 16.82], [0.0, 0.0, 17.49], [1.94, 1.94, 17.49], [0.0, 1.94, 18.15], [0.0, 1.94, 19.98], [-1.94, 3.88, 20.09], [0.0, 1.94, 22.58], [-1.94, 3.88, 22.69], [-1.94, 3.88, 24.52], [0.0, 0.03, 25.16], [1.92, 1.94, 25.16], [0.0, 1.94, 25.82], [0.0, 1.94, 27.69], [-1.94, 3.88, 27.94], [0.01, 5.82, 7.17], [1.94, 3.88, 7.33], [1.94, 3.88, 9.14], [-0.0, 3.88, 9.8], [1.93, 5.82, 9.81], [-0.0, 5.82, 10.46], [-0.0, 5.82, 12.29], [1.94, 3.88, 12.4], [-0.0, 5.82, 14.89], [1.94, 3.88, 14.99], [1.94, 3.88, 16.82], [0.0, 3.88, 17.49], [-1.94, 1.94, 17.49], [-0.0, 5.82, 18.15], [-0.0, 5.82, 19.98], [1.94, 3.88, 20.09], [-0.0, 5.82, 22.58], [1.94, 3.88, 22.69], [1.94, 3.88, 24.52], [0.0, 3.86, 25.15], [-1.91, 1.94, 25.16], [0.0, 5.82, 25.82], [0.0, 5.81, 27.57], [1.94, 3.88, 27.95], [-0.0, 5.81, 48.83], [-1.94, 3.88, 48.63], [1.94, 3.87, 48.63], [0.0, 1.94, 48.53], [0.0, 5.81, 46.74], [0.0, 1.94, 46.56], [0.04, 0.05, 46.58], [-0.03, 3.83, 46.59], [1.89, 1.97, 46.59], [-1.89, 1.9, 46.58], [0.0, 1.94, 44.62], [1.94, 3.88, 44.45], [-1.94, 3.88, 44.46], [0.0, 5.81, 44.28], [0.0, 1.94, 42.35], [0.0, 5.82, 42.35], [0.07, 3.92, 42.36], [3.81, 3.83, 42.36], [-1.98, 2.0, 42.35], [-1.89, 5.75, 42.35], [0.0, 5.82, 40.4], [-1.94, 3.88, 40.26], [1.94, 3.88, 40.26], [0.0, 1.94, 40.11], [0.0, 5.82, 38.16], [0.0, 1.94, 38.16], [-3.81, 3.92, 38.16], [-0.06, 3.83, 38.16], [1.9, 2.0, 38.16], [1.98, 5.75, 38.16], [0.0, 1.94, 36.21], [1.94, 3.88, 36.06], [-1.94, 3.88, 36.06], [0.0, 5.82, 35.91], [0.0, 1.94, 33.99], [0.0, 5.82, 33.97], [0.0, 3.92, 33.96], [0.0, 7.71, 33.96], [1.9, 5.81, 33.96], [-1.89, 5.81, 33.96], [0.0, 5.81, 32.02], [-1.94, 3.88, 31.9], [1.94, 3.88, 31.9], [0.0, 1.94, 31.71], [0.0, 5.82, 29.74], [0.0, 1.94, 29.76], [-0.0, 0.05, 29.76], [0.01, 3.83, 29.77], [1.89, 1.93, 29.76], [-1.89, 1.95, 29.77]], "relaxed_positions_A": [[0.01, 1.94, 7.17], [-1.93, 3.88, 7.33], [-1.94, 3.88, 9.14], [3.87, 3.88, 9.8], [1.93, 1.94, 9.81], [-0.0, 1.94, 10.46], [0.0, 1.94, 12.29], [-1.94, 3.88, 12.4], [0.0, 1.94, 14.89], [-1.94, 3.88, 14.99], [-1.94, 3.88, 16.82], [0.0, 0.0, 17.49], [1.94, 1.94, 17.49], [0.0, 1.94, 18.15], [0.0, 1.94, 19.98], [-1.94, 3.88, 20.09], [0.0, 1.94, 22.58], [-1.94, 3.88, 22.69], [-1.94, 3.88, 24.51], [0.0, 0.02, 25.15], [1.92, 1.94, 25.16], [0.0, 1.94, 25.83], [0.0, 1.94, 27.73], [-1.94, 3.88, 27.95], [0.01, 5.82, 7.17], [1.94, 3.88, 7.33], [1.94, 3.88, 9.14], [-0.0, 3.88, 9.8], [1.93, 5.82, 9.81], [-0.0, 5.82, 10.46], [0.0, 5.82, 12.29], [1.94, 3.88, 12.4], [0.0, 5.82, 14.89], [1.94, 3.88, 14.99], [1.94, 3.88, 16.82], [0.0, 3.88, 17.49], [-1.94, 1.94, 17.49], [0.0, 5.82, 18.15], [0.0, 5.82, 19.98], [1.94, 3.88, 20.09], [0.0, 5.82, 22.58], [1.94, 3.88, 22.69], [1.94, 3.88, 24.51], [0.0, 3.86, 25.15], [-1.92, 1.94, 25.15], [0.0, 5.82, 25.82], [0.0, 5.82, 27.59], [1.94, 3.88, 27.95], [-0.0, 5.81, 48.86], [-1.94, 3.88, 48.67], [1.94, 3.88, 48.67], [0.0, 1.94, 48.56], [0.0, 5.81, 46.77], [0.0, 1.94, 46.6], [0.04, 0.05, 46.62], [-0.03, 3.83, 46.62], [1.89, 1.97, 46.62], [-1.89, 1.9, 46.62], [0.0, 1.94, 44.66], [1.94, 3.88, 44.49], [-1.94, 3.88, 44.49], [0.0, 5.81, 44.31], [0.0, 1.94, 42.39], [0.0, 5.82, 42.39], [0.07, 3.92, 42.39], [3.81, 3.83, 42.39], [-1.98, 2.0, 42.39], [-1.89, 5.75, 42.39], [0.0, 5.82, 40.43], [-1.94, 3.88, 40.29], [1.94, 3.88, 40.29], [0.0, 1.94, 40.14], [0.0, 5.82, 38.19], [0.0, 1.94, 38.19], [-3.81, 3.92, 38.19], [-0.06, 3.83, 38.19], [1.9, 2.0, 38.19], [1.98, 5.75, 38.19], [0.0, 1.94, 36.24], [1.94, 3.88, 36.09], [-1.94, 3.88, 36.09], [0.0, 5.82, 35.95], [0.0, 1.94, 33.98], [0.0, 5.82, 34.0], [0.0, 3.92, 33.99], [-0.0, 7.71, 33.99], [1.9, 5.82, 33.99], [-1.89, 5.81, 33.99], [0.0, 5.82, 32.05], [-1.94, 3.88, 31.9], [1.94, 3.88, 31.9], [0.0, 1.94, 31.73], [0.0, 5.82, 29.76], [0.0, 1.94, 29.75], [-0.0, 0.04, 29.79], [0.01, 3.83, 29.79], [1.9, 1.93, 29.79], [-1.89, 1.94, 29.79]], "largest_force_eV_per_A": 0.028}, "notes_on_the_results": {"warnings": ["In the slab of Ba₂MgWO₆, the elements' potentials have shifted from the bulk's by amounts that differ by 0.35 eV, and their mean places its edges."]}, "run_times": ["structure search with the learned potential PET-MAD and D3 (98 atoms): 255 s on 16 vCPUs (AMD EPYC).", "r²SCAN+rVV10 potentials and edges of a bulk crystal in our DFT code, 2 runs (8 to 10 atoms): 14 s each on 16 vCPUs (AMD EPYC).", "HSE06 band edges of a bulk crystal in our DFT code, 2 runs (8 to 10 atoms): 4 to 14 s each on 16 vCPUs (AMD EPYC).", "r²SCAN+rVV10 relaxation of a slab in our DFT code, 5 runs (48 to 98 atoms): 103 to 728 s each on 16 vCPUs (Intel Xeon).", "r²SCAN+rVV10 single point of a slab in our DFT code, 5 runs (48 to 98 atoms): 43 to 173 s each on 16 vCPUs (Intel Xeon)."]}